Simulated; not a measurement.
{"formula": "BaPdAl4", "space_group": "Cmcm", "property": "plasma frequency and Fermi velocity", "method": {"name": "r²SCAN", "program": "The DFT code and BoltzTraP2 26.3.1", "known_error": "In our tests on 28 metals, its plasma frequencies missed the measured ones by 13% in the median and were mostly too high, most of all in the magnets Fe and FeSn, at 1.7 and 2.6 times the measured."}, "notes": ["BoltzTraP2 interpolated the bands from 396 irreducible k-points. The sums over the Fermi surface are at 300 K, without spin–orbit coupling. The plasma frequency is Drude's, unscreened. All electrons are taken to have one mean free path λ, which isn't calculated. Correlations that make electrons heavier are left out."], "values": {"plasma_frequency_eV": 4.33, "rms_fermi_velocity_1e5_m_per_s": 6.98, "resistivity_times_mean_free_path_1e-16_ohm_m2": 19.6, "lowest_plasma_frequency_eV": 2.93, "highest_plasma_frequency_eV": 5.62, "resistivity_times_mean_free_path_along_best_axis_1e-16_ohm_m2": 11.6, "resistivity_times_mean_free_path_along_worst_axis_1e-16_ohm_m2": 36.9}, "structure": {"cell": {"a": 4.365, "b": 16.808, "c": 6.959}, "sites": [["Ba", "4c", 0, 0.3838, 0.25], ["Pd", "4c", 0, 0.7221, 0.25], ["Al", "4a", 0, 0, 0], ["Al", "4c", 0, 0.5769, 0.25], ["Al", "8f", 0, 0.1923, 0.058]], "relaxed_in": "r²SCAN", "starting_structure": "a guess, made by putting other elements into a known structure and scaling its cell"}, "ground_state": {"method": "r²SCAN", "program": "dft", "energy_above_hull_meV_per_atom": 138, "magnetic_order": "none"}, "notes_on_the_results": {"notes": ["The plasma frequency is 5.62 eV along a, 4.00 along c and 2.93 along b, with a root mean square of 4.33. On their own k-mesh, these sums have 0.31 states per eV and atom at the Fermi level.", "The resistivity times λ is 11.6 × 10⁻¹⁶ Ω m² along a, 25.2 along c and 36.9 along b, with a harmonic mean of 19.6."]}, "run_times": {"this_property": ["r²SCAN single point with band energies, 5 runs (12 atoms, 162 k-points): from 7 s (bands at 80 k-points) to 14 s (bands at 320 k-points) on 16 vCPUs, summing to 51 s.", "BoltzTraP2, band interpolation and Boltzmann transport, 3 runs (12 atoms, 6 bands): from 6 s (80 irreducible k-points) to 9 s (396 irreducible k-points) on 4 vCPUs (AMD EPYC), summing to 21 s.", "Together these used 15 vCPU-minutes."]}}